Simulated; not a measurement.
{"series": "Selective deposition: Ru(EtCp)₂ [bis(ethylcyclopentadienyl)ruthenium] on a layer of each inhibitor on amorphous TiO₂ with 4.1 OH per nm²", "what_changes": "the inhibitor", "about": "These values are gathered from the members' own records, and the series may have further members that aren't given here. A pair of members is compared in the methods that have both. The methods disagree on it if two put it in opposite orders, each by more than any stated margin, and it's otherwise too close to tell if one is within that margin. Signs are counted likewise. A percentage is null where the mean size is within the margin. Agreement between methods doesn't show that they're right.", "quantities": [{"quantity": "the whole precursor's adsorption energy on the full layer, in eV", "methods_and_checks": ["Plane-wave PAW DFT on slabs in the DFT code. Learned potentials proposed the structures, r²SCAN+rVV10 converged them, and any other method is a single point on those. Energies have no zero-point terms. Each member has the fastest of its searched reactions, by transition-state theory at 250 °C and 10 Pa, so the sort can change along the series. A product can fall back until its by-product leaves, or until a further step uses it up, which is assumed to take a second. An H atom that splits off an arriving molecule on a metal is assumed not to return. The layer is one packing in a small periodic cell, on an ideal slab, and a missing molecule repeats in every cell. A real layer has a range of gaps, and boundaries and dirt, and can spread aside to make room. A co-reactant can also change it, as by hydrolysing a silane's remaining ligands. So these numbers don't say whether a real film grows. No barrier in a layer has been checked against a measurement. Forty cases on layers were searched again, from another seed and with twice the effort. In r²SCAN+rVV10, 76 bound states moved by 0.06 eV on average (5% of the binding), and three were lower by 0.2 to 0.9 eV. 126 reactions' tops moved by 0.15 eV (13% of their mean distance from the gas's level): 12 were lower by 0.2 to 1.3 eV, and 14 higher by 0.2 to 1.0. So the fastest rate at 250 °C moved over a hundredfold on 17 of 75 faces. Both searches share their potentials and their rules for sites, and can miss the same path. These are calculated steps on ideal slabs, and no forecast of whether or where a film grows, even where the methods agree. A rule that we built on such steps called 22 of 50 published cases of selective deposition rightly (44%), where always saying “no selectivity” gets 25."], "members": [{"member": "AcOH [acetic acid]", "r²SCAN+rVV10": -0.98, "rev-vdW-DF2": -0.89, "optB88-vdW": -1.27, "HSE06-D3(BJ)": -1.14}, {"member": "BuPO₃H₂ [butylphosphonic acid]", "r²SCAN+rVV10": -0.89, "rev-vdW-DF2": -0.81, "optB88-vdW": -1.19, "HSE06-D3(BJ)": -0.91}, {"member": "BuSH [butanethiol]", "r²SCAN+rVV10": -0.84, "rev-vdW-DF2": -0.81, "optB88-vdW": -1.15, "HSE06-D3(BJ)": -0.93}, {"member": "EtOH [ethanol]", "r²SCAN+rVV10": -0.75, "rev-vdW-DF2": -0.66, "optB88-vdW": -1.0, "HSE06-D3(BJ)": -0.86}, {"member": "Hacac [acetylacetone (enol)]", "r²SCAN+rVV10": -1.12, "rev-vdW-DF2": -0.96, "optB88-vdW": -1.43, "HSE06-D3(BJ)": -1.28}, {"member": "Si(nPr)(OMe)₃ [trimethoxy(propyl)silane]", "r²SCAN+rVV10": -0.87, "rev-vdW-DF2": -0.77, "optB88-vdW": -1.16, "HSE06-D3(BJ)": -0.92}, {"member": "SiMe₃(NMe₂) [(dimethylamino)trimethylsilane]", "r²SCAN+rVV10": -0.74, "rev-vdW-DF2": -0.66, "optB88-vdW": -0.97, "HSE06-D3(BJ)": -0.78, "ωB97M-V": -0.86}, {"member": "aniline", "r²SCAN+rVV10": -1.1, "rev-vdW-DF2": -1.02, "optB88-vdW": -1.44, "HSE06-D3(BJ)": -1.23}, {"member": "hexyne [3-hexyne]", "r²SCAN+rVV10": -0.68, "rev-vdW-DF2": -0.59, "optB88-vdW": -0.91, "HSE06-D3(BJ)": -0.7}, {"member": "pyridine", "r²SCAN+rVV10": -0.98, "rev-vdW-DF2": -0.82, "optB88-vdW": -1.2, "HSE06-D3(BJ)": -1.13}]}, {"quantity": "the energy of the fastest reaction's top on the full layer, from the reactants, in eV", "methods_and_checks": ["Plane-wave PAW DFT on slabs in the DFT code. Learned potentials proposed the structures, r²SCAN+rVV10 converged them, and any other method is a single point on those. Energies have no zero-point terms. Each member has the fastest of its searched reactions, by transition-state theory at 250 °C and 10 Pa, so the sort can change along the series. A product can fall back until its by-product leaves, or until a further step uses it up, which is assumed to take a second. An H atom that splits off an arriving molecule on a metal is assumed not to return. The layer is one packing in a small periodic cell, on an ideal slab, and a missing molecule repeats in every cell. A real layer has a range of gaps, and boundaries and dirt, and can spread aside to make room. A co-reactant can also change it, as by hydrolysing a silane's remaining ligands. So these numbers don't say whether a real film grows. No barrier in a layer has been checked against a measurement. Forty cases on layers were searched again, from another seed and with twice the effort. In r²SCAN+rVV10, 76 bound states moved by 0.06 eV on average (5% of the binding), and three were lower by 0.2 to 0.9 eV. 126 reactions' tops moved by 0.15 eV (13% of their mean distance from the gas's level): 12 were lower by 0.2 to 1.3 eV, and 14 higher by 0.2 to 1.0. So the fastest rate at 250 °C moved over a hundredfold on 17 of 75 faces. Both searches share their potentials and their rules for sites, and can miss the same path. These are calculated steps on ideal slabs, and no forecast of whether or where a film grows, even where the methods agree. A rule that we built on such steps called 22 of 50 published cases of selective deposition rightly (44%), where always saying “no selectivity” gets 25."], "members": [{"member": "AcOH [acetic acid]", "note": "The layer leaves no site for exchange of its EtCp with the face's O–H. The clean face's reaction Ru(EtCp)₂ → Ru(EtCp)* + EtCp* wasn't searched here. The products of an attack at the O that anchors the inhibitor, with a ligand going to the face's Ti didn't keep their bonds as DFT relaxed them."}, {"member": "BuPO₃H₂ [butylphosphonic acid]", "note": "[C₄H₉O₃P]H* + Ru(EtCp)₂ → [C₄H₉O₃P]Ru(EtCp)* + EtCpH, where the inhibitor's group is in square brackets. Somewhere on its path other bonds changed too, or an inhibitor was pushed up.", "r²SCAN+rVV10": 1.88, "rev-vdW-DF2": 1.91, "optB88-vdW": 1.47, "HSE06-D3(BJ)": 2.02}, {"member": "BuSH [butanethiol]", "note": "[C₄H₉S]* + Ru(EtCp)₂ → EtCp* + [C₄H₉S]Ru(EtCp), where the inhibitor's group is in square brackets. Its top is a constrained structure, and no saddle. Somewhere on its path other bonds changed too, or an inhibitor was pushed up. Its products apart lie higher still.", "r²SCAN+rVV10": 1.14, "rev-vdW-DF2": 1.27, "optB88-vdW": 0.79, "HSE06-D3(BJ)": 1.25}, {"member": "EtOH [ethanol]", "note": "[C₂H₅O]* + Ru(EtCp)₂ → EtCp* + [C₂H₅O]Ru(EtCp), where the inhibitor's group is in square brackets. It rises to its products."}, {"member": "Hacac [acetylacetone (enol)]", "note": "O–H* + Ru(EtCp)₂ → O–Ru(EtCp)* + EtCpH. Its top is a constrained structure, and no saddle. Somewhere on its path other bonds changed too, or an inhibitor was pushed up.", "r²SCAN+rVV10": 2.03, "rev-vdW-DF2": 1.96, "optB88-vdW": 1.41, "HSE06-D3(BJ)": 2.07}, {"member": "SiMe₃(NMe₂) [(dimethylamino)trimethylsilane]", "note": "O–[C₃H₉Si]* + Ru(EtCp)₂ → O–Ru(EtCp)* + [C₃H₉Si]EtCp, where the inhibitor's group is in square brackets.", "r²SCAN+rVV10": 3.33, "rev-vdW-DF2": 3.44, "optB88-vdW": 3.0, "HSE06-D3(BJ)": 3.65, "ωB97M-V": 3.42}, {"member": "aniline", "note": "[C₆H₅N]H* + Ru(EtCp)₂ → [C₆H₅N]Ru(EtCp)* + EtCpH, where the inhibitor's group is in square brackets. Somewhere on its path other bonds changed too, or an inhibitor was pushed up.", "r²SCAN+rVV10": 1.39, "rev-vdW-DF2": 1.45, "optB88-vdW": 0.98, "HSE06-D3(BJ)": 1.59}, {"member": "hexyne [3-hexyne]", "note": "O–[C₆H₁₁]* + Ru(EtCp)₂ → O–Ru(EtCp)* + [C₆H₁₁]EtCp, where the inhibitor's group is in square brackets. Somewhere on its path other bonds changed too, or an inhibitor was pushed up.", "r²SCAN+rVV10": 2.43, "rev-vdW-DF2": 2.5, "optB88-vdW": 2.03, "HSE06-D3(BJ)": 2.73}, {"member": "pyridine", "note": "O–H* + Ru(EtCp)₂ → O–Ru(EtCp)* + EtCpH. Somewhere on its path other bonds changed too, or an inhibitor was pushed up.", "r²SCAN+rVV10": 1.32, "rev-vdW-DF2": 1.46, "optB88-vdW": 0.98, "HSE06-D3(BJ)": 1.53}]}, {"quantity": "the whole precursor's adsorption energy on the layer with one molecule missing, in eV", "methods_and_checks": ["Plane-wave PAW DFT on slabs in the DFT code. Learned potentials proposed the structures, r²SCAN+rVV10 converged them, and any other method is a single point on those. Energies have no zero-point terms. Each member has the fastest of its searched reactions, by transition-state theory at 250 °C and 10 Pa, so the sort can change along the series. A product can fall back until its by-product leaves, or until a further step uses it up, which is assumed to take a second. An H atom that splits off an arriving molecule on a metal is assumed not to return. The layer is one packing in a small periodic cell, on an ideal slab, and a missing molecule repeats in every cell. A real layer has a range of gaps, and boundaries and dirt, and can spread aside to make room. A co-reactant can also change it, as by hydrolysing a silane's remaining ligands. So these numbers don't say whether a real film grows. No barrier in a layer has been checked against a measurement. Forty cases on layers were searched again, from another seed and with twice the effort. In r²SCAN+rVV10, 76 bound states moved by 0.06 eV on average (5% of the binding), and three were lower by 0.2 to 0.9 eV. 126 reactions' tops moved by 0.15 eV (13% of their mean distance from the gas's level): 12 were lower by 0.2 to 1.3 eV, and 14 higher by 0.2 to 1.0. So the fastest rate at 250 °C moved over a hundredfold on 17 of 75 faces. Both searches share their potentials and their rules for sites, and can miss the same path. These are calculated steps on ideal slabs, and no forecast of whether or where a film grows, even where the methods agree. A rule that we built on such steps called 22 of 50 published cases of selective deposition rightly (44%), where always saying “no selectivity” gets 25."], "members": [{"member": "AcOH [acetic acid]", "r²SCAN+rVV10": -1.11, "rev-vdW-DF2": -1.01, "optB88-vdW": -1.39, "HSE06-D3(BJ)": -1.27}, {"member": "BuPO₃H₂ [butylphosphonic acid]", "r²SCAN+rVV10": -0.81, "rev-vdW-DF2": -0.72, "optB88-vdW": -1.04, "HSE06-D3(BJ)": -0.83}, {"member": "BuSH [butanethiol]", "r²SCAN+rVV10": -0.84, "rev-vdW-DF2": -0.74, "optB88-vdW": -1.09, "HSE06-D3(BJ)": -0.94}, {"member": "EtOH [ethanol]", "r²SCAN+rVV10": -0.79, "rev-vdW-DF2": -0.68, "optB88-vdW": -1.01, "HSE06-D3(BJ)": -0.94}, {"member": "Hacac [acetylacetone (enol)]", "r²SCAN+rVV10": -0.98, "rev-vdW-DF2": -0.86, "optB88-vdW": -1.22, "HSE06-D3(BJ)": -1.16, "ωB97M-V": -1.09}, {"member": "Si(nPr)(OMe)₃ [trimethoxy(propyl)silane]", "r²SCAN+rVV10": -0.94, "rev-vdW-DF2": -0.84, "optB88-vdW": -1.2, "HSE06-D3(BJ)": -1.1}, {"member": "SiMe₃(NMe₂) [(dimethylamino)trimethylsilane]", "r²SCAN+rVV10": -0.96, "rev-vdW-DF2": -0.89, "optB88-vdW": -1.21, "HSE06-D3(BJ)": -1.04}, {"member": "aniline", "r²SCAN+rVV10": -1.14, "rev-vdW-DF2": -1.01, "optB88-vdW": -1.4, "HSE06-D3(BJ)": -1.28}, {"member": "hexyne [3-hexyne]", "r²SCAN+rVV10": -1.08, "rev-vdW-DF2": -0.95, "optB88-vdW": -1.38, "HSE06-D3(BJ)": -1.18}, {"member": "pyridine", "r²SCAN+rVV10": -1.0, "rev-vdW-DF2": -0.81, "optB88-vdW": -1.14, "HSE06-D3(BJ)": -1.13}]}, {"quantity": "the energy of the fastest reaction's top on the layer with one molecule missing, from the reactants, in eV", "methods_and_checks": ["Plane-wave PAW DFT on slabs in the DFT code. Learned potentials proposed the structures, r²SCAN+rVV10 converged them, and any other method is a single point on those. Energies have no zero-point terms. Each member has the fastest of its searched reactions, by transition-state theory at 250 °C and 10 Pa, so the sort can change along the series. A product can fall back until its by-product leaves, or until a further step uses it up, which is assumed to take a second. An H atom that splits off an arriving molecule on a metal is assumed not to return. The layer is one packing in a small periodic cell, on an ideal slab, and a missing molecule repeats in every cell. A real layer has a range of gaps, and boundaries and dirt, and can spread aside to make room. A co-reactant can also change it, as by hydrolysing a silane's remaining ligands. So these numbers don't say whether a real film grows. No barrier in a layer has been checked against a measurement. Forty cases on layers were searched again, from another seed and with twice the effort. In r²SCAN+rVV10, 76 bound states moved by 0.06 eV on average (5% of the binding), and three were lower by 0.2 to 0.9 eV. 126 reactions' tops moved by 0.15 eV (13% of their mean distance from the gas's level): 12 were lower by 0.2 to 1.3 eV, and 14 higher by 0.2 to 1.0. So the fastest rate at 250 °C moved over a hundredfold on 17 of 75 faces. Both searches share their potentials and their rules for sites, and can miss the same path. These are calculated steps on ideal slabs, and no forecast of whether or where a film grows, even where the methods agree. A rule that we built on such steps called 22 of 50 published cases of selective deposition rightly (44%), where always saying “no selectivity” gets 25."], "members": [{"member": "AcOH [acetic acid]", "note": "O–H* + Ru(EtCp)₂ → O–Ru(EtCp)* + EtCpH.", "r²SCAN+rVV10": 1.03, "rev-vdW-DF2": 1.08, "optB88-vdW": 0.71, "HSE06-D3(BJ)": 1.09}, {"member": "BuPO₃H₂ [butylphosphonic acid]", "note": "[C₄H₉O₃P]H* + Ru(EtCp)₂ → [C₄H₉O₃P]Ru(EtCp)* + EtCpH, where the inhibitor's group is in square brackets. Its top is a constrained structure, and no saddle.", "r²SCAN+rVV10": 1.36, "rev-vdW-DF2": 1.39, "optB88-vdW": 1.0, "HSE06-D3(BJ)": 1.48}, {"member": "BuSH [butanethiol]", "note": "[C₄H₉S]* + Ru(EtCp)₂ → EtCp* + [C₄H₉S]Ru(EtCp), where the inhibitor's group is in square brackets. Its top is a constrained structure, and no saddle. Its products apart lie higher still.", "r²SCAN+rVV10": 1.23, "rev-vdW-DF2": 1.36, "optB88-vdW": 0.92, "HSE06-D3(BJ)": 1.35}, {"member": "EtOH [ethanol]", "note": "O–H* + Ru(EtCp)₂ → O–Ru(EtCp)* + EtCpH.", "r²SCAN+rVV10": 1.48, "rev-vdW-DF2": 1.52, "optB88-vdW": 1.09, "HSE06-D3(BJ)": 1.65}, {"member": "Hacac [acetylacetone (enol)]", "note": "O–H* + Ru(EtCp)₂ → O–Ru(EtCp)* + EtCpH.", "r²SCAN+rVV10": 1.46, "rev-vdW-DF2": 1.48, "optB88-vdW": 1.05, "HSE06-D3(BJ)": 1.4, "ωB97M-V": 1.82}, {"member": "Si(nPr)(OMe)₃ [trimethoxy(propyl)silane]", "note": "O–H* + Ru(EtCp)₂ → O–Ru(EtCp)* + EtCpH.", "r²SCAN+rVV10": 0.93, "rev-vdW-DF2": 0.87, "optB88-vdW": 0.4, "HSE06-D3(BJ)": 0.94}, {"member": "SiMe₃(NMe₂) [(dimethylamino)trimethylsilane]", "note": "O–H* + Ru(EtCp)₂ → O–Ru(EtCp)* + EtCpH.", "r²SCAN+rVV10": 1.09, "rev-vdW-DF2": 1.17, "optB88-vdW": 0.73, "HSE06-D3(BJ)": 1.26}, {"member": "aniline", "note": "O–H* + Ru(EtCp)₂ → O–Ru(EtCp)* + EtCpH. Somewhere on its path other bonds changed too, or an inhibitor was pushed up.", "r²SCAN+rVV10": 0.98, "rev-vdW-DF2": 0.94, "optB88-vdW": 0.45, "HSE06-D3(BJ)": 1.09}, {"member": "hexyne [3-hexyne]", "note": "O–H* + Ru(EtCp)₂ → O–Ru(EtCp)* + EtCpH. Somewhere on its path other bonds changed too, or an inhibitor was pushed up.", "r²SCAN+rVV10": 1.13, "rev-vdW-DF2": 1.23, "optB88-vdW": 0.68, "HSE06-D3(BJ)": 1.34}, {"member": "pyridine", "note": "O–H* + Ru(EtCp)₂ → O–Ru(EtCp)* + EtCpH.", "r²SCAN+rVV10": 0.84, "rev-vdW-DF2": 1.01, "optB88-vdW": 0.56, "HSE06-D3(BJ)": 0.9}]}]}